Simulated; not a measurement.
{"formula": "Ca3B2S6", "space_group": "C2/c", "property": "orbital make-up of the electronic states", "method": {"name": "r²SCAN, with Löwdin's projections of the states", "program": "our DFT code", "known_error": "In our tests on 61 crystals, our DFT code and VASP agreed within 0.05 eV on a centre and 1 point on a share nine times in ten, but another choice of orbitals often changes a share by 10 to 60% of itself, and typically moves a centre by 0.1 eV, or by 0.3 for an early metal's d and 0.7 for a metal's p."}, "notes": ["Our DFT code projects the states on free atoms' orbitals, made orthogonal by Löwdin's method, and our own script averages over energy, so counts and shares are approximate.", "A shell's centre is the mean energy of the middle 80% of its filled states, over all its element's atoms, and its marks are the means around their 10% and 90% points. Its count includes its share of the bonds, so a formally empty shell has one too.", "Energies are from the valence-band top, and states are counted down to −17 eV. A shell may have gaps between its marks, so its centre is a mean and needn't be a level. Weight in a distant band can pull a mark far out, and the centre too.", "The shares of the highest filled and the lowest empty state are means over any states that are degenerate with them. Those within 0.3 eV can differ, since a flatter band nearby can outweigh that state.", "The rest of the states lies in shells that aren't named, such as most elements' outer s, or in no orbital, as between the atoms. Most metals' empty p shells aren't projected on, so their neighbours' counts and shares take in part of that weight.", "The empty d shell of Ca is projected on for the shares, and not for the counts.", "The d shell of Ca is wide enough to take in part of the neighbours' states, so its weight in the filled states can be too high.", "The remaining notes are on the crystal's structure and ground state.", "The gap in r²SCAN is typically 20 to 30% too narrow, by our tests."], "values": {"filled_shells": {"B 2p": {"electrons_per_atom": 2.3, "centre_eV": null, "lower_mark_eV": null, "upper_mark_eV": -2.7}, "S 3p": {"electrons_per_atom": 4.9, "centre_eV": -2.48, "lower_mark_eV": -5.2, "upper_mark_eV": -0.9}}, "shares_within_0.3_eV_of_the_valence_band_top_percent": {"S 3p": 90, "Ca 3d": 8, "the rest": 1}, "shares_within_0.3_eV_of_the_conduction_band_bottom_percent": {"B 2p": 41, "Ca 3d": 28, "S 3p": 17, "the rest": 13}, "shares_of_the_highest_filled_state_percent": {"S 3p": 91, "Ca 3d": 8, "the rest": 1}, "shares_of_the_lowest_empty_state_percent": {"B 2p": 39, "Ca 3d": 31, "S 3p": 16, "the rest": 13}}, "structure": {"cell": {"a": 9.696, "b": 6.46, "c": 14.965, "beta": 103.73}, "sites": [["Ca", "4e", 0, 0.0265, 0.25], ["Ca", "8f", 0.1627, 0.479, 0.5869], ["B", "8f", 0.1392, 0.3862, 0.8655], ["S", "8f", 0.0703, 0.1878, 0.9305], ["S", "8f", 0.1102, 0.346, 0.3941], ["S", "8f", 0.226, 0.2904, 0.7793]], "relaxed_in": "r²SCAN", "starting_structure": "a guess, made by putting other elements into another crystal's structure, and relaxing or resizing it with learned potentials"}, "ground_state": {"method": "r²SCAN", "program": "our DFT code", "energy_above_hull_meV_per_atom": 35, "magnetic_order": "none"}, "notes_on_the_results": {"notes": ["Part of B 2p lies far down, among the s bands, which pull its lower mark down to −12.6 eV, and can pull its centre too, which comes out at −6.65 eV, so neither is given as a value."]}, "run_times": {"this_property": ["Our DFT code, r²SCAN single point with density of states, 2 runs (22 atoms, 5×5×5 k-mesh, 11×11×11 k-mesh for the density of states): 99 s to 1.7 min each on 16 vCPUs (AMD EPYC).", "Of these, the runs added for the analysis of the shells (methods run: r²SCAN) used 27 vCPU-minutes.", "Of these, the runs added for the analysis of the band edges (methods run: r²SCAN) used 26 vCPU-minutes.", "A calculation may also rest on runs that weren't added for it."]}}